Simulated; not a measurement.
{"subject": "Diffusion of N along the coincidence interface of Ru(0001) with Ta-terminated WC-type TaN(0001)", "series": ["Solutes and the host's own atoms diffusing along the coincidence interface of Ru(0001) with Ta-terminated WC-type TaN(0001), in which the moving element changes", "Diffusion of N along interfaces of Ru (hcp), in which the liner or cap changes"], "method": "Plane-wave PAW r²SCAN, at a cutoff of 510 eV, with no spin–orbit coupling, zero-point energy, tunnelling or entropy. The periodic cell has 187 sites and one defect, 10.8 Å from its images. Its size is fixed, as are the atoms at its second interface, 13.0 Å away through the Ru and 10.9 Å on the other side. The perfect crystal's cell has 96 sites, and meshes that are about as dense. A learned potential proposed the defect's forms and the hops between them, some of several atoms at once, from 4.5 Å into the Ru, where heights are negative, to 1.0 Å beyond the interface. The guest wasn't tried on the sites of the TaN or inside that, where it may lie lower. An optimiser of ours then relaxed on r²SCAN's forces the forms that might be lowest, and the forms and saddles of the lowest routes, aiming at 0.03 eV/Å, on 4 k-points and with a Gaussian smearing of 0.25 eV. Those runs had no spin. For some lesser hop it found only a path that stays under the route's top, and no saddle. Hops in which atoms pass from site to site in a ring round the cell were left out. Each relaxed hop was traced from end to end, in steps that move no atom by more than about 1 Å, so a short one may have no points but its ends and its top. No frequencies were calculated. Each energy is a single point on 25 k-points, with a search for lower electronic states, extrapolated from a smearing of 0.15 eV. There the program solves a few k-points and interpolates to the rest, and the search's trials take a coarser mesh. The other methods are such single points on r²SCAN's deciding structures, on 25 k-points, scaled to their own volume of Ru: PBEsol (480 eV, lengths × 0.9954) and RPBE (480 eV, lengths × 1.0116). Lengths, charges and moments are r²SCAN's. A route is a chain of hops that carries N on without end, at least partly along the named direction, and its migration barrier is its highest point over that defect's lowest form. Each activation energy counts from the lowest state in its own cell, so where the interface binds the mover it can have a higher one than the crystal and still carry more. An activation energy adds the cost of forming that defect from the lowest state of N in the same cell, with the host's atoms taken from or given to the perfect crystal. N was made to travel only as an interstitial.", "known_errors": "In random cases without a gap, a second search, twice as hard and on another potential, changed the easiest direction's value by 0.03 eV on average (2% of the mean value), and by over 0.1 eV in 4 of 32, and the other direction's by 0.02 eV on average (1% of the mean value), and by over 0.1 eV in 3 of 32. In tests, mostly of metals' grain boundaries, a new search in a cell of about twice the area changed the easiest direction's value by 0.15 eV on average (8% of the mean value), and by over 0.1 eV in 7 of 12, and the other direction's by 0.13 eV on average (6% of the mean value), and by over 0.1 eV in 3 of 11. One ordered boundary or interface at 0 K isn't a real one, which is more disordered and has many routes.", "lab_check": "This sort missed its lab check, of activation energies along wires' interfaces. Differences between liners or caps were off by 0.39 eV, or 128% of their measured size. Real liners and caps are often amorphous, and ours are crystals.", "clean_interface": {"method": "r²SCAN", "surface_cells_of_wire_and_partner": [16, 13], "angle_between_their_shortest_lattice_vectors_deg": 13.9, "wire_strain_percent": 0, "partner_principal_strains_percent": [2.2, 2.2], "wire_thickness_A": 13.0, "partner_thickness_A": 10.9, "wire_atoms_in_a_full_layer": 16, "wire_atoms_added_at_the_interface": 0, "wires_outer_layers": [{"atoms": 16, "spacing_from_the_partners_first_layer_A": 2.29}], "pairs_across_the_interface": {"Ru-N": {"shortest_A": 3.73}, "Ru-Ta": {"shortest_A": 2.5, "within_3.79_A": {"pairs_per_nm2": 53.3, "mean_A": 3.03}}}, "work_of_separation_J_m2": 5.61, "work_of_parting_one_layer_within_the_wire_J_m2": 4.87, "found_by": "learned potentials' searches over translations and the number of the wire's atoms, with the lowest forms relaxed in r²SCAN. The orientation and termination were chosen, and the interface was kept sharp."}, "in_the_perfect_crystal": [{"defect": "N on a site", "searched": {"PET-MAD": {"starts": 7, "forms": 3}, "r²SCAN": {"forms": 1}}, "forms": [{"form": "A", "N": {"neighbours_A": {"Ru": [1.98, 1.98, 1.98, 1.98, 2.05]}, "next_atom_beyond_those_A": 3.24, "Voronoi_volume_A3": 11.2, "from_the_nearest_Ru_site_A": 1.76, "Bader_charge_e": -1.04}, "over_the_lowest_form_eV": {"r²SCAN": 0.0}}], "lowest_form_over_the_lowest_state_of_N_here_eV": {"r²SCAN": 1.59, "PBEsol": 1.79, "RPBE": 1.47}}, {"defect": "N as an interstitial", "searched": {"PET-MAD": {"starts": 23, "forms": 2, "paths": 15}, "r²SCAN": {"forms": 2, "paths": 2, "further_tops_looked_at": 1}}, "forms": [{"form": "A", "N": {"neighbours_A": {"Ru": [2.01, 2.01, 2.01, 2.01, 2.01, 2.01]}, "next_atom_beyond_those_A": 3.35, "Voronoi_volume_A3": 8.1, "Bader_charge_e": -1.13}, "over_the_lowest_form_eV": {"r²SCAN": 0.0}}], "lowest_form_over_the_lowest_state_of_N_here_eV": {"r²SCAN": 0.0, "PBEsol": 0.0, "RPBE": 0.0}, "main_hops": [{"hop": 1, "between_forms": ["A", "A"], "atoms_that_move_A": [["N", 2.13]], "N_at_the_top": {"neighbours_A": {"Ru": [1.81, 1.82, 1.82]}, "next_atom_beyond_those_A": 2.66, "Voronoi_volume_A3": 9.3, "Bader_charge_e": -0.94}, "top_over_its_two_ends_eV": {"r²SCAN": [1.01, 1.01]}, "top_over_the_lowest_form_eV": {"r²SCAN": 1.01}}], "lowest_route_in_any_direction": {"hops_in_a_repeat": 2, "repeat_A": 4.26, "highest_hop": 1, "migration_barrier_eV": {"r²SCAN": 1.01, "PBEsol": 1.06, "RPBE": 0.88}}}], "at_the_interface": [{"defect": "N on a site", "searched": {"PET-MAD": {"starts": 28, "forms": 14}, "r²SCAN": {"forms": 1}}, "forms": [{"form": "A", "N": {"height_A": -0.04, "neighbours_A": {"Ru": [2.0, 2.07], "Ta": [2.05, 2.09, 2.13]}, "next_atom_beyond_those_A": 2.69, "Voronoi_volume_A3": 12.0, "from_the_nearest_Ru_site_A": 1.72, "Bader_charge_e": -1.42}, "over_the_lowest_form_eV": {"r²SCAN": 0.0}}], "lowest_form_over_the_lowest_state_of_N_here_eV": {"r²SCAN": 2.3, "PBEsol": 2.41, "RPBE": 2.14}}, {"defect": "N as an interstitial", "searched": {"PET-MAD": {"starts": 111, "forms": 49, "paths": 253}, "r²SCAN": {"forms": 9, "paths": 6, "further_tops_looked_at": 13}}, "forms": [{"form": "A", "N": {"height_A": 0.09, "neighbours_A": {"Ru": [2.09, 2.09, 2.09], "Ta": [2.17, 2.17, 2.17]}, "next_atom_beyond_those_A": 3.04, "Voronoi_volume_A3": 10.4, "Bader_charge_e": -1.46}, "over_the_lowest_form_eV": {"r²SCAN": 0.0}}, {"form": "B", "N": {"height_A": 0.13, "neighbours_A": {"Ru": [2.0, 2.08, 2.15], "Ta": [2.04, 2.12, 2.14]}, "next_atom_beyond_those_A": 2.98, "Voronoi_volume_A3": 9.2, "Bader_charge_e": -1.51}, "over_the_lowest_form_eV": {"r²SCAN": 0.76}}, {"form": "C", "N": {"height_A": 0.38, "neighbours_A": {"Ta": [2.01, 2.01, 2.1], "Ru": [2.04, 2.17]}, "next_atom_beyond_those_A": 2.77, "Voronoi_volume_A3": 10.0, "Bader_charge_e": -1.47}, "over_the_lowest_form_eV": {"r²SCAN": 0.82}}, {"form": "D", "N": {"height_A": 0.19, "neighbours_A": {"Ru": [2.04, 2.12, 2.32], "Ta": [2.06, 2.08, 2.25]}, "next_atom_beyond_those_A": 2.84, "Voronoi_volume_A3": 10.2, "Bader_charge_e": -1.46}, "over_the_lowest_form_eV": {"r²SCAN": 0.84}}, {"form": "E", "N": {"height_A": 0.0, "neighbours_A": {"Ru": [1.92, 2.06, 2.21], "Ta": [1.98, 2.17, 2.23]}, "next_atom_beyond_those_A": 2.69, "Voronoi_volume_A3": 9.1, "Bader_charge_e": -1.43}, "over_the_lowest_form_eV": {"r²SCAN": 1.34}}, {"form": "F", "N": {"height_A": 0.1, "neighbours_A": {"Ru": [1.99, 2.13, 2.37], "Ta": [2.01, 2.04, 2.15], "N": [2.58]}, "next_atom_beyond_those_A": 3.05, "Voronoi_volume_A3": 9.7, "Bader_charge_e": -1.45}, "over_the_lowest_form_eV": {"r²SCAN": 1.43}}], "lowest_form_over_the_lowest_state_of_N_here_eV": {"r²SCAN": 0.0, "PBEsol": 0.0, "RPBE": 0.0}, "main_hops": [{"hop": 1, "between_forms": ["F", "C"], "atoms_that_move_A": [["N", 1.46]], "N_at_the_top": {"height_A": -0.03, "neighbours_A": {"Ru": [2.0, 2.02, 2.1], "Ta": [2.02, 2.03]}, "next_atom_beyond_those_A": 2.73, "Voronoi_volume_A3": 9.7, "Bader_charge_e": -1.4}, "top_over_its_two_ends_eV": {"r²SCAN": [0.22, 0.82]}, "top_over_the_lowest_form_eV": {"r²SCAN": 1.65}}, {"hop": 2, "between_forms": ["E", "B"], "atoms_that_move_A": [["N", 1.52]], "N_at_the_top": {"height_A": 0.16, "neighbours_A": {"Ta": [1.94, 2.04], "Ru": [1.95, 2.06]}, "next_atom_beyond_those_A": 2.58, "Voronoi_volume_A3": 9.7, "Bader_charge_e": -1.42}, "top_over_its_two_ends_eV": {"r²SCAN": [0.5, 1.07]}, "top_over_the_lowest_form_eV": {"r²SCAN": 1.83}}, {"hop": 3, "between_forms": ["D", "E"], "atoms_that_move_A": [["N", 2.23]], "N_at_the_top": {"height_A": 0.47, "neighbours_A": {"Ta": [1.9, 1.93], "Ru": [1.93]}, "next_atom_beyond_those_A": 2.41, "Voronoi_volume_A3": 10.8, "Bader_charge_e": -1.44}, "top_over_its_two_ends_eV": {"r²SCAN": [1.58, 1.09]}, "top_over_the_lowest_form_eV": {"r²SCAN": 2.42}}, {"hop": 4, "between_forms": ["B", "F"], "atoms_that_move_A": [["N", 2.17]], "N_at_the_top": {"height_A": 0.54, "neighbours_A": {"Ta": [1.91, 1.93], "Ru": [1.94]}, "next_atom_beyond_those_A": 2.4, "Voronoi_volume_A3": 10.4, "Bader_charge_e": -1.46}, "top_over_its_two_ends_eV": {"r²SCAN": [1.71, 1.04]}, "top_over_the_lowest_form_eV": {"r²SCAN": 2.47}}], "lowest_route_along_[2-1-10]": {"hops_in_a_repeat": 9, "repeat_A": {"[2-1-10]": 5.41, "[01-10]": 9.37}, "highest_hop": 4, "migration_barrier_eV": {"r²SCAN": 2.47, "PBEsol": 2.56, "RPBE": 2.19}}, "lowest_route_along_[01-10]": {"hops_in_a_repeat": 9, "repeat_A": {"[2-1-10]": 5.41, "[01-10]": 9.37}, "highest_hop": 4, "migration_barrier_eV": {"r²SCAN": 2.47, "PBEsol": 2.56, "RPBE": 2.19}}}], "result": {"in the perfect crystal": {"carried_in_r²SCAN_by": "N as an interstitial", "activation_energy_eV": {"r²SCAN": 1.01, "PBEsol": 1.06, "RPBE": 0.88}}, "along [2-1-10]": {"carried_in_r²SCAN_by": "N as an interstitial", "activation_energy_eV": {"r²SCAN": 2.47, "PBEsol": 2.56, "RPBE": 2.19}}, "along [01-10]": {"carried_in_r²SCAN_by": "N as an interstitial", "activation_energy_eV": {"r²SCAN": 2.47, "PBEsol": 2.56, "RPBE": 2.19}}, "segregation_energy_eV_negative_if_bound": {"r²SCAN": -3.16, "PBEsol": -3.03, "RPBE": -2.86}, "easiest_top_over_the_lowest_state_in_the_perfect_crystal_eV": {"r²SCAN": -0.7, "PBEsol": -0.48, "RPBE": -0.67}, "easiest_direction_less_the_perfect_crystal_eV": {"r²SCAN": 1.46, "PBEsol": 1.49, "RPBE": 1.31}, "agreement": "The methods agree on the sign. In r²SCAN, PBEsol and RPBE the activation energy is higher along the interface. They span 0.18 eV, or 12% of the largest.", "with_the_segregation_energy_counted": {"about": "That difference plus the segregation energy is the change in the activation energy of the flux of N, while it's dilute and in equilibrium with the perfect crystal. A strongly bound one soon fills its sites, and then gains less.", "easiest_direction_less_the_perfect_crystal_eV": {"r²SCAN": -1.7, "PBEsol": -1.54, "RPBE": -1.55}, "agreement": "The methods agree on the sign. In r²SCAN, PBEsol and RPBE that flux has a lower activation energy along the interface. They span 0.16 eV, or 9% of the largest."}, "log10_rates": {"about": "The common logarithm of (kT/h) exp(−E/kT), per second, with that activation energy as E. The prefactor is assumed, and entropies and correlation are left out, so it may be off by a few powers of ten.", "at_100_C": {"easiest direction": {"r²SCAN": -20.5, "PBEsol": -21.7, "RPBE": -16.7, "spread": 5.0}, "perfect crystal": {"r²SCAN": -0.8, "PBEsol": -1.4, "RPBE": 1.0, "spread": 2.4}}, "at_400_C": {"easiest direction": {"r²SCAN": -5.3, "PBEsol": -6.0, "RPBE": -3.2, "spread": 2.8}, "perfect crystal": {"r²SCAN": 5.6, "PBEsol": 5.2, "RPBE": 6.6, "spread": 1.4}}}}, "structures": {"of": "N as an interstitial, at the interface, relaxed in r²SCAN", "cell_A": [[10.8172, 0.0, 0.0], [-5.4086, 9.368, 0.0], [-5.4086, 3.1227, 23.8692]], "interface_at_z_A": 11.93, "symbols": "Ru Ru Ru Ru Ru Ru Ru Ru Ru Ru Ru Ru Ru Ru Ru Ru N N N N N N N N N N N N N Ta Ta Ta Ta Ta Ta Ta Ta Ta Ta Ta Ta Ta Ru Ru Ru Ru Ru Ru Ru Ru Ru Ru Ru Ru Ru Ru Ru Ru Ru Ru Ru Ru Ru Ru Ru Ru Ru Ru Ru Ru Ru Ru Ru Ru Ru Ru Ru Ru Ru Ru Ru Ru Ru Ru Ru Ru Ru Ru Ru Ru Ru Ru Ru Ru Ru Ru Ru Ru Ru Ru Ru Ru Ru Ru Ru Ru Ru Ru Ru Ru Ru Ru Ru Ru Ru Ru Ru Ru Ru Ru Ru Ru Ta Ta Ta Ta Ta Ta Ta Ta Ta Ta Ta Ta Ta N N N N N N N N N N N N N Ta Ta Ta Ta Ta Ta Ta Ta Ta Ta Ta Ta Ta N N N N N N N N N N N N N Ta Ta Ta Ta Ta Ta Ta Ta Ta Ta Ta Ta Ta N", "lowest_form_A": [[-4.06, 8.63, 0.07], [-0.05, 1.54, 0.07], [-1.35, 3.87, 0.1], [-2.65, 6.15, 0.1], [-1.39, 8.6, 0.1], [2.66, 1.69, 0.11], [1.4, 4.0, 0.1], [-0.0, 6.24, 0.09], [1.24, 8.59, 0.1], [5.3, 1.58, 0.25], [4.12, 3.98, 0.25], [2.72, 6.27, 0.1], [4.09, 8.56, 0.07], [8.02, 1.46, 0.11], [6.79, 3.8, 0.25], [5.54, 6.21, 0.11], [-4.16, 4.31, 20.25], [-6.24, 6.51, 20.22], [3.75, 3.62, 20.25], [2.49, 8.67, 20.22], [1.67, 5.8, 20.26], [0.85, 2.87, 20.22], [0.4, 10.81, 20.25], [-0.45, 7.92, 20.26], [-1.23, 5.02, 20.26], [-7.48, 11.51, 20.22], [-2.53, 10.08, 20.22], [-3.35, 7.19, 20.22], [-5.41, 9.37, 20.2], [-2.44, 3.79, 21.71], [-4.62, 5.99, 21.71], [5.4, 3.12, 21.71], [-6.66, 8.22, 21.67], [3.34, 5.36, 21.71], [-2.89, 11.74, 21.71], [-8.73, 10.37, 21.71], [1.23, 7.56, 21.71], [0.52, 4.52, 21.71], [-5.78, 11.02, 21.67], [-0.91, 9.58, 21.71], [-1.76, 6.65, 21.71], [-3.8, 8.86, 21.67], [-5.41, 9.37, 2.24], [-1.38, 2.3, 2.25], [-2.7, 4.66, 2.27], [-4.04, 7.05, 2.26], [-2.73, 9.41, 2.25], [1.32, 2.35, 2.26], [-0.01, 4.68, 2.22], [-1.36, 7.03, 2.22], [-0.03, 9.36, 2.27], [4.02, 2.37, 2.32], [2.71, 4.7, 2.27], [1.36, 7.03, 2.22], [2.71, 9.34, 2.26], [6.75, 2.3, 2.32], [5.45, 4.7, 2.32], [4.1, 7.02, 2.25], [4.06, 8.58, 4.37], [8.11, 1.54, 4.38], [6.76, 3.89, 4.4], [5.42, 6.26, 4.38], [-4.06, 8.6, 4.37], [-0.01, 1.56, 4.37], [-1.36, 3.89, 4.36], [-2.7, 6.25, 4.36], [-1.37, 8.59, 4.36], [2.68, 1.57, 4.38], [1.34, 3.9, 4.36], [-0.0, 6.24, 4.33], [1.35, 8.58, 4.36], [5.39, 1.56, 4.4], [4.06, 3.91, 4.4], [2.71, 6.25, 4.36], [2.71, 9.35, 6.54], [6.76, 2.34, 6.54], [5.4, 4.69, 6.54], [4.07, 7.02, 6.54], [-5.41, 9.37, 6.53], [-1.37, 2.33, 6.54], [-2.72, 4.69, 6.5], [-4.05, 7.04, 6.54], [-2.71, 9.38, 6.54], [1.33, 2.34, 6.54], [-0.02, 4.67, 6.49], [-1.36, 7.05, 6.49], [0.01, 9.37, 6.5], [4.05, 2.34, 6.54], [2.7, 4.67, 6.5], [1.37, 7.02, 6.49], [4.08, 8.57, 8.66], [8.11, 1.53, 8.67], [6.76, 3.91, 8.66], [5.43, 6.26, 8.67], [-4.06, 8.62, 8.66], [-0.03, 1.55, 8.66], [-1.4, 3.89, 8.62], [-2.7, 6.28, 8.62], [-1.34, 8.63, 8.62], [2.68, 1.58, 8.67], [1.31, 3.89, 8.62], [-0.0, 6.24, 8.51], [1.38, 8.56, 8.62], [5.42, 1.56, 8.66], [4.05, 3.9, 8.65], [2.74, 6.21, 8.62], [2.72, 9.24, 10.85], [6.72, 2.36, 10.81], [5.41, 4.64, 10.8], [4.08, 6.95, 10.82], [-5.41, 9.37, 10.83], [-1.44, 2.36, 10.82], [-2.77, 4.76, 10.78], [-3.95, 7.1, 10.85], [-2.65, 9.43, 10.82], [1.23, 2.39, 10.85], [-0.07, 4.68, 10.64], [-1.32, 7.08, 10.64], [0.09, 9.38, 10.79], [4.09, 2.36, 10.8], [2.67, 4.59, 10.78], [1.38, 6.96, 10.64], [-2.46, 3.79, 13.08], [-4.64, 5.98, 13.08], [5.4, 3.12, 13.1], [-6.64, 8.21, 13.1], [3.35, 5.34, 13.08], [2.54, 2.36, 13.08], [2.09, 10.39, 13.08], [1.3, 7.62, 13.07], [0.54, 4.42, 13.07], [-5.8, 11.01, 13.1], [-0.9, 9.6, 13.08], [-1.85, 6.69, 13.07], [-3.8, 8.88, 13.1], [-4.16, 4.31, 14.54], [4.58, 6.51, 14.57], [3.75, 3.61, 14.54], [2.5, 8.68, 14.57], [1.67, 5.78, 14.52], [0.85, 2.86, 14.57], [0.4, 10.81, 14.54], [-0.44, 7.93, 14.52], [-1.24, 5.02, 14.52], [-2.06, 2.14, 14.57], [-2.53, 10.08, 14.57], [-3.37, 7.2, 14.57], [-5.41, 9.37, 14.59], [-2.49, 3.84, 15.96], [-4.58, 6.0, 15.96], [5.4, 3.12, 15.96], [-6.66, 8.17, 15.97], [3.32, 5.29, 15.96], [2.5, 2.4, 15.96], [2.07, 10.33, 15.96], [1.24, 7.45, 15.95], [0.42, 4.57, 15.95], [-5.82, 11.05, 15.97], [-0.84, 9.6, 15.96], [-1.67, 6.72, 15.95], [-3.75, 8.88, 15.97], [-4.16, 4.32, 17.4], [-6.24, 6.48, 17.4], [3.74, 3.61, 17.4], [2.48, 8.65, 17.39], [1.66, 5.77, 17.39], [0.84, 2.89, 17.39], [0.4, 10.81, 17.4], [-0.42, 7.92, 17.39], [-1.25, 5.04, 17.39], [-7.49, 11.53, 17.4], [-2.5, 10.09, 17.4], [-3.33, 7.19, 17.39], [-5.41, 9.37, 17.39], [-2.49, 3.84, 18.83], [-4.58, 6.0, 18.83], [5.4, 3.12, 18.84], [-6.66, 8.17, 18.82], [3.33, 5.29, 18.83], [-2.91, 11.78, 18.83], [-8.75, 10.33, 18.83], [1.24, 7.45, 18.83], [0.42, 4.57, 18.83], [-5.82, 11.05, 18.82], [-0.84, 9.6, 18.83], [-1.67, 6.72, 18.83], [-3.75, 8.88, 18.82], [-0.0, 6.24, 12.02]], "top_of_the_easiest_route_A": [[-4.06, 8.63, 0.07], [-0.05, 1.54, 0.07], [-1.35, 3.87, 0.1], [-2.65, 6.15, 0.1], [-1.39, 8.6, 0.1], [2.66, 1.69, 0.11], [1.4, 4.0, 0.1], [-0.0, 6.24, 0.09], [1.24, 8.59, 0.1], [5.3, 1.58, 0.25], [4.12, 3.98, 0.25], [2.72, 6.27, 0.1], [4.09, 8.56, 0.07], [8.02, 1.46, 0.11], [6.79, 3.8, 0.25], [5.54, 6.21, 0.11], [-4.16, 4.31, 20.25], [-6.24, 6.51, 20.22], [3.75, 3.62, 20.25], [2.49, 8.67, 20.22], [1.67, 5.8, 20.26], [0.85, 2.87, 20.22], [0.4, 10.81, 20.25], [-0.45, 7.92, 20.26], [-1.23, 5.02, 20.26], [-7.48, 11.51, 20.22], [-2.53, 10.08, 20.22], [-3.35, 7.19, 20.22], [-5.41, 9.37, 20.2], [-2.44, 3.79, 21.71], [-4.62, 5.99, 21.71], [5.4, 3.12, 21.71], [-6.66, 8.22, 21.67], [3.34, 5.36, 21.71], [-2.89, 11.74, 21.71], [-8.73, 10.37, 21.71], [1.23, 7.56, 21.71], [0.52, 4.52, 21.71], [-5.78, 11.02, 21.67], [-0.91, 9.58, 21.71], [-1.76, 6.65, 21.71], [-3.8, 8.86, 21.67], [-5.42, 9.36, 2.23], [-1.38, 2.29, 2.24], [-2.7, 4.65, 2.26], [-4.04, 7.04, 2.25], [-2.73, 9.39, 2.24], [1.32, 2.34, 2.26], [-0.01, 4.66, 2.21], [-1.36, 7.02, 2.22], [-0.03, 9.35, 2.26], [4.01, 2.36, 2.32], [2.71, 4.69, 2.26], [1.35, 7.01, 2.22], [2.7, 9.32, 2.26], [6.75, 2.28, 2.31], [5.44, 4.69, 2.32], [4.09, 7.01, 2.25], [4.06, 8.56, 4.35], [8.11, 1.52, 4.37], [6.76, 3.87, 4.39], [5.42, 6.24, 4.37], [-4.06, 8.57, 4.36], [-0.02, 1.54, 4.36], [-1.36, 3.87, 4.36], [-2.7, 6.23, 4.35], [-1.37, 8.57, 4.36], [2.68, 1.55, 4.37], [1.34, 3.88, 4.35], [-0.01, 6.22, 4.33], [1.34, 8.55, 4.36], [5.39, 1.53, 4.4], [4.05, 3.89, 4.4], [2.7, 6.23, 4.36], [2.7, 9.32, 6.53], [6.76, 2.3, 6.53], [5.4, 4.65, 6.52], [4.06, 6.99, 6.52], [-5.42, 9.34, 6.51], [-1.38, 2.29, 6.52], [-2.72, 4.66, 6.5], [-4.06, 7.0, 6.51], [-2.7, 9.35, 6.52], [1.32, 2.3, 6.52], [-0.02, 4.64, 6.49], [-1.36, 7.01, 6.49], [-0.0, 9.33, 6.52], [4.04, 2.3, 6.53], [2.68, 4.64, 6.51], [1.36, 6.98, 6.5], [4.07, 8.53, 8.64], [8.1, 1.48, 8.65], [6.75, 3.87, 8.64], [5.39, 6.19, 8.61], [-4.06, 8.6, 8.62], [-0.04, 1.51, 8.64], [-1.41, 3.86, 8.59], [-2.67, 6.23, 8.59], [-1.34, 8.57, 8.65], [2.66, 1.53, 8.65], [1.3, 3.84, 8.61], [-0.01, 6.2, 8.56], [1.37, 8.51, 8.62], [5.41, 1.51, 8.65], [4.04, 3.85, 8.64], [2.72, 6.17, 8.61], [2.71, 9.19, 10.84], [6.72, 2.33, 10.78], [5.39, 4.58, 10.78], [4.08, 6.91, 10.79], [-5.42, 9.37, 10.8], [-1.47, 2.31, 10.8], [-2.75, 4.72, 10.74], [-4.07, 7.04, 10.57], [-2.65, 9.42, 10.79], [1.24, 2.35, 10.84], [-0.12, 4.64, 10.63], [-1.22, 7.04, 10.75], [0.08, 9.32, 10.77], [4.08, 2.31, 10.78], [2.66, 4.56, 10.74], [1.36, 6.85, 10.68], [-2.44, 3.79, 13.06], [-4.76, 5.69, 13.1], [5.35, 3.0, 13.08], [-6.64, 8.24, 13.06], [3.28, 5.38, 13.06], [2.52, 2.5, 13.08], [2.11, 10.36, 13.07], [1.2, 7.6, 13.07], [0.48, 4.61, 13.06], [-5.79, 11.07, 13.09], [-0.89, 9.59, 13.09], [-2.0, 6.72, 13.12], [-3.72, 9.14, 13.15], [-4.16, 4.28, 14.57], [4.58, 6.5, 14.56], [3.74, 3.63, 14.56], [2.52, 8.68, 14.54], [1.65, 5.83, 14.53], [0.84, 2.93, 14.55], [0.41, 10.8, 14.56], [-0.46, 7.94, 14.53], [-1.26, 5.08, 14.5], [-2.06, 2.16, 14.56], [-2.5, 10.14, 14.6], [-3.27, 7.25, 14.75], [-5.4, 9.41, 14.59], [-2.5, 3.84, 15.96], [-4.57, 6.02, 15.97], [5.41, 3.13, 15.97], [-6.65, 8.19, 15.95], [3.32, 5.31, 15.96], [2.49, 2.44, 15.97], [2.08, 10.34, 15.96], [1.24, 7.47, 15.95], [0.41, 4.6, 15.94], [-5.82, 11.08, 15.96], [-0.84, 9.63, 15.97], [-1.66, 6.74, 15.99], [-3.74, 8.91, 16.0], [-4.16, 4.32, 17.4], [-6.24, 6.5, 17.39], [3.74, 3.62, 17.4], [2.49, 8.66, 17.39], [1.66, 5.78, 17.39], [0.83, 2.91, 17.39], [0.41, 10.82, 17.4], [-0.42, 7.94, 17.41], [-1.25, 5.05, 17.4], [-7.49, 11.54, 17.39], [-2.49, 10.11, 17.41], [-3.33, 7.21, 17.42], [-5.42, 9.38, 17.39], [-2.49, 3.84, 18.83], [-4.58, 6.0, 18.83], [5.41, 3.13, 18.84], [-6.66, 8.18, 18.81], [3.33, 5.3, 18.83], [-2.91, 11.78, 18.83], [-8.74, 10.33, 18.83], [1.24, 7.46, 18.83], [0.42, 4.58, 18.83], [-5.82, 11.06, 18.82], [-0.84, 9.61, 18.84], [-1.66, 6.72, 18.84], [-3.75, 8.89, 18.83], [-4.21, 7.41, 12.47]]}, "run_times": ["search for forms and paths on the learned potential PET-MAD, 15 runs (96 to 188 atoms): 2 to 2,136 s each on 8 vCPUs (AMD EPYC).", "search for forms and paths on the learned potential PET-MAD (188 atoms): 3,866 s on 16 vCPUs (AMD EPYC).", "r²SCAN relaxations of forms, paths and saddles in the DFT code, 29 runs (187 to 188 atoms): 37 to 4,620 s each on 16 vCPUs (AMD EPYC, Intel Xeon).", "r²SCAN single point, with a search for lower electronic states, in the DFT code, 11 runs (187 to 188 atoms): 89 to 106 s each on one H100.", "PBEsol stresses of the perfect crystal, for its lattice, in the DFT code (2 atoms): 13 s on 16 vCPUs (AMD EPYC).", "PBEsol single point, with a search for lower electronic states, in the DFT code, 4 runs (187 to 188 atoms): 46 to 60 s each on one H100.", "RPBE stresses of the perfect crystal, for its lattice, in the DFT code (2 atoms): 13 s on 16 vCPUs (AMD EPYC).", "RPBE single point, with a search for lower electronic states, in the DFT code, 4 runs (187 to 188 atoms): 49 to 59 s each on one H100.", "r²SCAN single point, with a search for lower electronic states, in the DFT code (187 atoms): 1,473 s on 16 vCPUs (AMD EPYC).", "PBEsol single point, with a search for lower electronic states, in the DFT code (187 atoms): 732 s on 16 vCPUs (AMD EPYC).", "RPBE single point, with a search for lower electronic states, in the DFT code (187 atoms): 867 s on 16 vCPUs (AMD EPYC).", "r²SCAN relaxations of forms, paths and saddles in the DFT code, 5 runs (96 to 97 atoms): 153 to 1,008 s each on 8 vCPUs (AMD EPYC).", "r²SCAN single point, with a search for lower electronic states, in the DFT code, 4 runs (96 to 97 atoms): 584 to 807 s each on 8 vCPUs (AMD EPYC).", "PBEsol single point, with a search for lower electronic states, in the DFT code, 4 runs (96 to 97 atoms): 351 to 420 s each on 8 vCPUs (AMD EPYC).", "RPBE single point, with a search for lower electronic states, in the DFT code, 4 runs (96 to 97 atoms): 338 to 365 s each on 8 vCPUs (AMD EPYC)."]}